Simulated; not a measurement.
{"series": "W clusters on bare TaC(100)", "what_changes": "the number of atoms", "about": "These values are gathered from the members' own records, and the series may have further members that aren't given here. A pair of members is compared in the methods that have both. The methods disagree on it if two put it in opposite orders, each by more than any stated margin, and it's otherwise too close to tell if one is within that margin. Signs are counted likewise. A percentage is null where the mean size is within the margin. Agreement between methods doesn't show that they're right.", "quantities": [{"quantity": "binding of the last atom, against a lone adatom, in eV", "methods_and_checks": ["Slab DFT in our DFT code, on the lowest flat and heaped clusters that a search with learned potentials and DFT found. Each semilocal method relaxed those, and any hybrid's or VASP's values are single points. A positive binding is a gain. One that breaks or much stretches a bond of the slab counts as reacted, and is used only where no other was found, or where most clusters react. A cluster is heaped if an atom sits on top of others, or stands over 1.2 Å above one and clearly further from the slab, so an upright one counts. Any other is called flat, and can be tilted, puckered or even three-dimensional. Either may be a saddle. This method missed our own marks against measurements. In r²SCAN+rVV10, dimers' binding on metals had a median error of 47% (0.09 eV; always guessing the measured median gives 34%), too strong in 6 of 14, with the right sign in 10 of 11 changes over 0.1 eV. Lone atoms' binding, nearly all on metals, had a median error of 26% (0.53 eV; always guessing the measured median gives 15%), too strong in 21 of 26, with the right sign in 48 of 62 changes over 0.1 eV. Whether the flat cluster of six is the lower gave the observed wetting in 50 of 59 pairs, and wrongly said 'wets' in 9 and 'does not wet' in 0, while guessing that metals alone are wetted gets 50. No nitride, silica or passivated face was among these. The search can miss a form's lowest cluster, and the slab, its mesh or a sheet's cell can be too small. A search of twice the effort from another seed, on 25 random pairs whose surface mostly stays intact, ended over 0.1 eV lower for 8 of 129 structures and as much higher for 1 (by at most 1.2 eV, or 11% of that one's binding against free atoms). It found 6 forms that the first hadn't, and missed 3. With a denser mesh (and a metal one layer thicker) or a wider sheet, the binding per atom of 12 clusters of four against free atoms moved by at most 0.09 eV (2%). Heaped less flat moved by at most 0.11 eV (10% of its mean size), but for one case whose new search missed the lowest heap, by 2.0 eV."], "members": [{"member": "2 atoms", "r²SCAN+rVV10": 2.36, "RPBE": 2.37, "PBEsol": 2.6}, {"member": "3 atoms", "r²SCAN+rVV10": 2.2, "RPBE": 2.0, "PBEsol": 2.22}, {"member": "4 atoms", "r²SCAN+rVV10": 3.69, "RPBE": 3.49, "PBEsol": 3.82}, {"member": "5 atoms", "note": "Its own record lists doubts.", "r²SCAN+rVV10": 2.39, "RPBE": 2.39, "PBEsol": 2.36}, {"member": "6 atoms", "note": "Its own record lists doubts.", "r²SCAN+rVV10": 2.38, "RPBE": 2.02, "PBEsol": 2.43}], "agreement": {"margin": 0.05, "all methods": {"on_each_member's_sign": {"agree": 5, "disagree": 0}, "on_each_pair's_order": {"agree": 6, "disagree": 1, "too_close_to_tell": 3}}, "RPBE against r²SCAN+rVV10": {"on_each_member's_sign": {"agree": 5, "disagree": 0}, "on_each_pair's_order": {"agree": 6, "disagree": 0, "too_close_to_tell": 4}, "mean_difference": -0.15, "mean_absolute_difference_as_percent_of_the_mean_size": 5.9, "mean_absolute_difference_in_changes_between_members_as_percent_of_their_mean_size": 31.2}, "PBEsol against r²SCAN+rVV10": {"on_each_member's_sign": {"agree": 5, "disagree": 0}, "on_each_pair's_order": {"agree": 7, "disagree": 0, "too_close_to_tell": 3}, "mean_difference": 0.082, "mean_absolute_difference_as_percent_of_the_mean_size": 3.6, "mean_absolute_difference_in_changes_between_members_as_percent_of_their_mean_size": 21.6}}}, {"quantity": "energy per atom over the bulk metal, in eV", "methods_and_checks": ["Slab DFT in our DFT code, on the lowest flat and heaped clusters that a search with learned potentials and DFT found. Each semilocal method relaxed those, and any hybrid's or VASP's values are single points. A positive binding is a gain. One that breaks or much stretches a bond of the slab counts as reacted, and is used only where no other was found, or where most clusters react. A cluster is heaped if an atom sits on top of others, or stands over 1.2 Å above one and clearly further from the slab, so an upright one counts. Any other is called flat, and can be tilted, puckered or even three-dimensional. Either may be a saddle. This method missed our own marks against measurements. In r²SCAN+rVV10, dimers' binding on metals had a median error of 47% (0.09 eV; always guessing the measured median gives 34%), too strong in 6 of 14, with the right sign in 10 of 11 changes over 0.1 eV. Lone atoms' binding, nearly all on metals, had a median error of 26% (0.53 eV; always guessing the measured median gives 15%), too strong in 21 of 26, with the right sign in 48 of 62 changes over 0.1 eV. Whether the flat cluster of six is the lower gave the observed wetting in 50 of 59 pairs, and wrongly said 'wets' in 9 and 'does not wet' in 0, while guessing that metals alone are wetted gets 50. No nitride, silica or passivated face was among these. The search can miss a form's lowest cluster, and the slab, its mesh or a sheet's cell can be too small. A search of twice the effort from another seed, on 25 random pairs whose surface mostly stays intact, ended over 0.1 eV lower for 8 of 129 structures and as much higher for 1 (by at most 1.2 eV, or 11% of that one's binding against free atoms). It found 6 forms that the first hadn't, and missed 3. With a denser mesh (and a metal one layer thicker) or a wider sheet, the binding per atom of 12 clusters of four against free atoms moved by at most 0.09 eV (2%). Heaped less flat moved by at most 0.11 eV (10% of its mean size), but for one case whose new search missed the lowest heap, by 2.0 eV."], "members": [{"member": "2 atoms", "r²SCAN+rVV10": 2.89, "RPBE": 2.6, "PBEsol": 2.71}, {"member": "3 atoms", "r²SCAN+rVV10": 2.55, "RPBE": 2.33, "PBEsol": 2.4}, {"member": "4 atoms", "r²SCAN+rVV10": 2.0, "RPBE": 1.82, "PBEsol": 1.85}, {"member": "5 atoms", "note": "Its own record lists doubts.", "r²SCAN+rVV10": 1.94, "RPBE": 1.73, "PBEsol": 1.81}, {"member": "6 atoms", "note": "Its own record lists doubts.", "r²SCAN+rVV10": 1.9, "RPBE": 1.74, "PBEsol": 1.77}], "agreement": {"margin": 0.04, "all methods": {"on_each_member's_sign": {"agree": 5, "disagree": 0}, "on_each_pair's_order": {"agree": 8, "disagree": 0, "too_close_to_tell": 2}}, "RPBE against r²SCAN+rVV10": {"on_each_member's_sign": {"agree": 5, "disagree": 0}, "on_each_pair's_order": {"agree": 9, "disagree": 0, "too_close_to_tell": 1}, "mean_difference": -0.212, "mean_absolute_difference_as_percent_of_the_mean_size": 9.4, "mean_absolute_difference_in_changes_between_members_as_percent_of_their_mean_size": 11.6}, "PBEsol against r²SCAN+rVV10": {"on_each_member's_sign": {"agree": 5, "disagree": 0}, "on_each_pair's_order": {"agree": 8, "disagree": 0, "too_close_to_tell": 2}, "mean_difference": -0.148, "mean_absolute_difference_as_percent_of_the_mean_size": 6.6, "mean_absolute_difference_in_changes_between_members_as_percent_of_their_mean_size": 4.6}}}, {"quantity": "heaped less flat, for the whole cluster (positive if flat is lower), in eV", "methods_and_checks": ["Slab DFT in our DFT code, on the lowest flat and heaped clusters that a search with learned potentials and DFT found. Each semilocal method relaxed those, and any hybrid's or VASP's values are single points. A positive binding is a gain. One that breaks or much stretches a bond of the slab counts as reacted, and is used only where no other was found, or where most clusters react. A cluster is heaped if an atom sits on top of others, or stands over 1.2 Å above one and clearly further from the slab, so an upright one counts. Any other is called flat, and can be tilted, puckered or even three-dimensional. Either may be a saddle. This method missed our own marks against measurements. In r²SCAN+rVV10, dimers' binding on metals had a median error of 47% (0.09 eV; always guessing the measured median gives 34%), too strong in 6 of 14, with the right sign in 10 of 11 changes over 0.1 eV. Lone atoms' binding, nearly all on metals, had a median error of 26% (0.53 eV; always guessing the measured median gives 15%), too strong in 21 of 26, with the right sign in 48 of 62 changes over 0.1 eV. Whether the flat cluster of six is the lower gave the observed wetting in 50 of 59 pairs, and wrongly said 'wets' in 9 and 'does not wet' in 0, while guessing that metals alone are wetted gets 50. No nitride, silica or passivated face was among these. The search can miss a form's lowest cluster, and the slab, its mesh or a sheet's cell can be too small. A search of twice the effort from another seed, on 25 random pairs whose surface mostly stays intact, ended over 0.1 eV lower for 8 of 129 structures and as much higher for 1 (by at most 1.2 eV, or 11% of that one's binding against free atoms). It found 6 forms that the first hadn't, and missed 3. With a denser mesh (and a metal one layer thicker) or a wider sheet, the binding per atom of 12 clusters of four against free atoms moved by at most 0.09 eV (2%). Heaped less flat moved by at most 0.11 eV (10% of its mean size), but for one case whose new search missed the lowest heap, by 2.0 eV."], "members": [{"member": "4 atoms", "r²SCAN+rVV10": 2.82, "RPBE": 2.38, "PBEsol": 2.96}, {"member": "5 atoms", "note": "Its own record lists doubts.", "r²SCAN+rVV10": -0.56, "RPBE": -0.72, "PBEsol": -0.52}, {"member": "6 atoms", "note": "Its own record lists doubts.", "r²SCAN+rVV10": 0.63, "RPBE": 0.4, "PBEsol": 0.68}], "agreement": {"margin": 0.05, "all methods": {"on_each_member's_sign": {"agree": 3, "disagree": 0}, "on_each_pair's_order": {"agree": 3, "disagree": 0}}, "RPBE against r²SCAN+rVV10": {"on_each_member's_sign": {"agree": 3, "disagree": 0}, "on_each_pair's_order": {"agree": 3, "disagree": 0}, "mean_difference": -0.277, "mean_absolute_difference_as_percent_of_the_mean_size": 20.7, "mean_absolute_difference_in_changes_between_members_as_percent_of_their_mean_size": 8.3}, "PBEsol against r²SCAN+rVV10": {"on_each_member's_sign": {"agree": 3, "disagree": 0}, "on_each_pair's_order": {"agree": 3, "disagree": 0}, "mean_difference": 0.0767, "mean_absolute_difference_as_percent_of_the_mean_size": 5.7, "mean_absolute_difference_in_changes_between_members_as_percent_of_their_mean_size": 3.0}}}]}